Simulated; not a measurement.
{"formula": "Zr2MnZn", "space_group": "P4/mmm", "property": "altermagnetism and spin splitting", "method": {"name": "r²SCAN", "program": "dft", "known_error": "Its classing of a given order agreed with a second analysis for all 137 antiferromagnets in our tests, so it is as sure as the calculated order and structure."}, "notes": ["The remaining notes are on the crystal's structure and ground state.", "r²SCAN can give a metal moments that are too large, or that the real one lacks, and can choose the wrong order."], "caution": "The crystal's structure or ground state is in some doubt; see the notes after the results.", "structure": {"cell": {"a": 3.273, "c": 6.95}, "sites": [["Zr", "2g", 0, 0, 0.2483], ["Mn", "1c", 0.5, 0.5, 0], ["Zn", "1d", 0.5, 0.5, 0.5]], "relaxed_in": "r²SCAN", "starting_structure": "a guess, made by putting other elements into a known structure and scaling its cell"}, "values": {"is_altermagnet": false, "largest_spin_moment_within_a_sphere_μB": 3.45}, "ground_state": {"method": "r²SCAN", "program": "dft", "energy_above_hull_meV_per_atom": 72, "magnetic_order": "antiferromagnetic"}, "notes_on_the_results": {"notes": ["In the calculated order, spins are parallel out to 6.55 Å, and opposed in all of the Mn–Mn pairs at 6.95 Å and in none at 7.32 Å. The real crystal's pattern can be another.", "It isn't an altermagnet, since a translation takes one spin's atoms to the other's, which makes the two spins' bands the same at every k-point. None of the orders that were searched is one.", "The remaining notes are on the crystal's structure and ground state.", "Against the structure on which the magnetic orders were first compared, the lowest one's relaxation strains the crystal by up to 2.7%."]}}